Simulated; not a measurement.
{"film": "amorphous In–Ga oxide (In:Ga = 2:1)", "defect": "one F in place of an O", "series": "F atoms in place of O in amorphous In–Ga oxide (In:Ga = 2:1), from site to site", "method": "Plane-wave PAW DFT in our DFT code, at the one k-point (¼, ¼, ¼) and at the film's own fixed lattice. r²SCAN found the structures, with the middle of a smooth cutoff at 330 eV in the searches and then at 540 eV. HSE06, DD-PBE0 and HISS are single points at those structures, at 510 eV. DD-PBE0 has 1/ε∞ = 0.259 of exact exchange, by the film's calculated ε∞, and HISS is a double range-separated hybrid. An even number of electrons was relaxed without spin, and then tested for a lower magnetic state in r²SCAN, but not in the hybrids. \"HSE06, relaxed\" is no single point, but has each structure converged again in HSE06. At each charge DFT relaxed starting structures about the site. Where a first round of those gave a form of the wanted sort, with an even number of electrons, a learned potential proposed more. The lowest form of that sort was taken, which needn't be the lowest in the cell. Where hops were searched, it then settled, step by step, into any lower minimum that it reaches with its charge kept, either over less than 0.2 eV or, if that minimum is no hop away, by a way no higher than its lowest hop. The film wasn't annealed about it. At +1 it's the ion F⁻ at the chosen O's site, or within 2.5 Å of it. At −1, r²SCAN searched for a form that traps two further electrons on metals, of which one lies within 4.2 Å of that site or of the ion. Where there is none, or the level (+1/−1) lies over the conduction edge, it's a shallow donor as far as this search shows, and any such trap is at most metastable. Its starts had the ion at or beside its site, so that form and level are for an ion that has had no time to diffuse away. Parting into a neutral vacancy and a distant ion is often lower, and is estimated apart, where both were calculated. That adds the vacancy's formation energy to that of the added ion that is its cell's lowest in r²SCAN, with no interaction or barrier. Charge 0 wasn't searched, since all three traps of one electron that we tested gave it to the band in a larger cell. A hop moves the defect by over 1.5 Å, or changes which anions are bonded to each other. It keeps its charge all the way, and in r²SCAN has a barrier back of at least 0.15 eV. Ways on which the charge leaves for a band weren't aimed at, and don't count. A move of under 2.5 Å counts only if the ion both loses a metal and gains one. Changing places with an O was hardly searched. A hop may only cross the void that it's in, and leaving that can take several times as much, so the lowest doesn't show how mobile it is. Its hops were aimed at places between the film's atoms. Most leave its own site vacant, though an O may move in. Those by way of a second vacancy, which may be far lower, weren't searched. A hop's barrier is r²SCAN's highest saddle over the start, with no zero-point energy or correction for images. Where it has several, those within 0.1 eV of that one were tested too, and some lower ones, as where its prefactor is large. Its rate adds the waiting time over any of them that lengthens the wait by a quarter or more in some method. An untested one may still be the slowest. A rate is along that one way, and counts no time in any minimum but the start. A hop's end may fall further. A single hop may be undone, so these aren't the activation energies of diffusion. Climbing-image nudged elastic bands (NEBs) ran towards the likeliest neighbouring minima. A saddle was sought at each hump, and any that converged was relaxed down both sides, until saddles, or NEBs with no hump, joined the two ends, or a few rounds had run. The lowest hops found are given, with each sort of end in turn. Rates are from harmonic transition-state theory with quantum modes and no thermal expansion, times Skodje and Truhlar's tunnelling factor for a parabolic barrier. A prefactor is one saddle's rate divided by exp(−barrier/kT), so it includes the zero-point energy, which the barrier leaves out. Every method's rate has r²SCAN's prefactor, in which any other mode within 15 cm⁻¹ of zero counts as 15. The modes are the whole cell's, at the lower cutoff. Structures and charges are r²SCAN's. A way that was still unjoined after a few rounds of NEBs was dropped, unless those put it under every joined hop, in which case more were run. In, Ga and Zn count as bonded to O, F or N within 2.65, 2.35 and 2.5 Å, and to Cl within 0.35 more. Two anions are bonded within 2.1 Å, or 2.3 with Cl. A metal's count of O leaves out an added O₂. Its bond to O is broken or made if it passes that length by 0.15 Å on both sides.", "film's_making": "The film is modelled by 8 cubic, periodic and stoichiometric cells of 180 atoms, with no surface and no hydrogen of their own. A learned potential cooled each from a melt, at 10 K/ps from 1,900 to 700 K, at no pressure. r²SCAN relaxed the cells to zero pressure, though a cube keeps a shear stress of about 1 GPa, and aged them: it put a vacancy (neutral, and +2) or a proton at each O, or a hydride beside each metal atom, relaxed, undid that and relaxed again, and kept any form that was over 0.04 eV lower with no O–O or metal–metal bond. A wider search can still find lower ones. A sputtered or ALD film isn't made so, and its structure may differ.", "known_errors": "At 14 sites of seven such defects in two compositions, r²SCAN's search was repeated with about twice the starts and paths. Two, of F and Cl in an O's place, found lower starts and hadn't ended. Of the others' 14 lowest barriers, eight stayed within 0.05 eV, and six fell, by 3 to 23%, so a lower hop is often missed. Converged again in cells four times as large, in r²SCAN at the lower cutoff, 13 barriers moved by 0.06 eV (root mean square; 4% of their mean), and one of them by about 20%. Another, which moves 26 atoms, didn't converge there. At the same structures, 94 r²SCAN barriers, none of them O₂'s, differed in VASP by 0.05 eV (root mean square; 4% of their mean), and the oxide ion's by 9%. Against the RPA at the same structures, 131 barriers of F, Cl, N₂ and the oxide ion differed by 8% in r²SCAN, 4% in HSE06, 5% in DD-PBE0 and 14% in HISS (root mean squares, over their mean of 1.3 eV). These defects' prefactors weren't tested, and nor was the harmonic approximation.", "lab_check": "We know of no measured barrier or rate that is surely this defect's, so these values are unchecked.", "cell": {"atoms": "In48 Ga24 O108", "side_Å": 13.21, "film's_density_g/cm³": 6.44}, "site": "cell 7, site 164 (InGa2), an O that was chosen at random, apart from its cell's others", "charges": [{"charge": "+1", "start": {"it_is": "a fluoride ion", "its_anions": [{"atom": "F", "its_metals_(and_how_many_O_each_has)": "Ga at 1.93 Å (4 O), In at 2.35 Å (5 O)", "Bader_charge_e": -0.79}]}, "search": "18 relaxations at neighbouring places, 13 NEBs and 14 saddles, some of which may be the same", "hops": [{"hop": "F moves to another place", "its_move_Å": 1.82, "its_metals": {"kept": "Ga", "lost": "In", "gained": "In2"}, "from_its_site_at_the_start_and_the_end_Å": [0.1, 1.8], "an_O_ends_within_1_Å_of_where_it_was": true, "saddles_on_the_way": 2, "film's_change": {"furthest_move": "O by 2.67 Å", "move_over_0.5_Å": "6 O, 1 F and 1 Ga", "bonds_broken": "5 In–O and 3 Ga–O", "bonds_made": "6 In–O and 1 Ga–O"}, "saddle": {"its_unstable_mode_moves_most": "O", "its_anions": [{"atom": "F", "its_metals_(and_how_many_O_each_has)": "Ga at 1.98 Å (4 O), In at 2.18 Å (5 O)", "Bader_charge_e": -0.8}], "moving_O's_metals": "Ga at 1.76 Å (4 O), In at 2.06 Å (6 O)", "atoms_within_3.5_Å_of_the_moving_O_xyz": "O 0.00 0.00 0.00; Ga 0.45 -1.42 -0.94; In -1.37 1.30 0.81; F -1.29 0.39 -2.24; O 2.29 -1.13 -0.85; Ga -0.02 1.90 -1.99; O 0.25 2.44 1.34; O -1.40 0.15 2.66; In 2.86 -0.44 1.02; O 0.38 -3.10 -0.14; O -1.38 2.81 -0.84; O 1.36 0.82 -2.96; O 0.09 -2.06 -2.69; In 0.12 -1.14 3.21; O 1.94 -0.14 2.85; O -3.38 0.70 -0.11", "imaginary_wavenumber_cm⁻¹": 152}, "end": {"it_is": "a fluoride ion", "its_anions": [{"atom": "F", "its_metals_(and_how_many_O_each_has)": "In at 2.11 Å (5 O), Ga at 2.28 Å (4 O), In at 2.33 Å (4 O)", "Bader_charge_e": -0.79}]}, "end_over_the_start_eV": {"r²SCAN": 0.74, "HSE06": 0.58, "DD-PBE0": 0.56, "HISS": 0.39, "HSE06, relaxed": 0.59}, "barrier_eV": {"r²SCAN": 1.46, "HSE06": 1.34, "DD-PBE0": 1.33, "HISS": 1.24, "HSE06, relaxed": 1.35}, "barrier's_range_across_methods": {"eV": 0.22, "percent_of_their_mean": 16}, "zero-point_change_eV": 0.04, "rates": {"100 °C": {"prefactor_THz": 2.9, "log10_of_the_rate_per_second": {"r²SCAN": -7.3, "HSE06": -5.6, "DD-PBE0": -5.5, "HISS": -4.3, "HSE06, relaxed": -5.8}, "range_in_decades": 3.0}, "250 °C": {"prefactor_THz": 3.7, "log10_of_the_rate_per_second": {"r²SCAN": -1.5, "HSE06": -0.3, "DD-PBE0": -0.2, "HISS": 0.6, "HSE06, relaxed": -0.4}, "range_in_decades": 2.1}, "400 °C": {"prefactor_THz": 4.2, "log10_of_the_rate_per_second": {"r²SCAN": 1.7, "HSE06": 2.6, "DD-PBE0": 2.7, "HISS": 3.3, "HSE06, relaxed": 2.5}, "range_in_decades": 1.7}}}], "barriers_of_the_other_hops_that_were_found,_in_r²SCAN_at_the_lower_cutoff_eV": [1.8, 2.02, 2.35, 2.4, 2.61], "notes": ["r²SCAN's search also met a minimum 0.68 eV under the start, with the defect 2.8 Å away and 4 of the atoms moved by over 0.5 Å."]}], "note_on_the_runs": "A run of rough relaxations has up to four, with the time of all and the steps of the longest.", "run_times": ["rough r²SCAN relaxations of a search, in our DFT code, 5 runs (180 atoms): 695 to 2,359 s each on 4 vCPUs (Intel Xeon).", "rough r²SCAN bands, with their saddles and descents, in our DFT code, 13 runs (180 atoms): 269 to 10,461 s each on 4 vCPUs (AMD EPYC, Intel Xeon).", "r²SCAN saddle search and single point, in our DFT code (180 atoms): 410 s on 8 vCPUs (Intel Xeon).", "single points in HSE06, DD-PBE0, HISS, with the search for lower states, in our DFT code, 2 runs (180 atoms): 51 to 60 s each on one H100.", "HSE06 saddle search and single point, in our DFT code (180 atoms): 33 s on one H100.", "r²SCAN relaxation and single point, in our DFT code (180 atoms): 346 s on 8 vCPUs (Intel Xeon).", "HSE06 relaxation and single point, in our DFT code (180 atoms): 29 s on one H100.", "the whole cell's rough r²SCAN force constants, by finite differences, in our DFT code, 2 runs (180 atoms): 256 to 277 s each on one H100."]}